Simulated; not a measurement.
{"series": "Adsorption of AlMe2Cl on hydroxylated HfO₂", "what_changes": "its form and face", "about": "These values are gathered from the members' own records, and the series may have further members that aren't given here. A pair of members is compared in the methods that have both. The methods disagree on it if two put it in opposite orders, each by more than any stated margin, and it's otherwise too close to tell if one is within that margin. Signs are counted likewise. A percentage is null where the mean size is within the margin. Agreement between methods doesn't show that they're right.", "quantities": [{"quantity": "adsorption energy, in eV", "methods_and_checks": ["Plane-wave PAW DFT, with one adsorbate in a periodic slab's cell. A learned potential proposed the poses, r²SCAN+rVV10 relaxed the best, and the other functionals took its lowest structure, which they relaxed again on metals and left as it was elsewhere, so another form may be lower in them. Each value is for the lowest structure found in which the adsorbate stays whole, counted from the clean slab and the free adsorbate, and is negative for binding. A member that reacted in every start, or in effect in its lowest structure, is missing. Reactions weren't searched for and no barrier was calculated, so a member with no remark on a lower product may be only metastable too. Members can also differ in their cell, as each one's coverage shows, and unlike surfaces in their slab's thickness and in how fully they're ended."], "members": [{"member": "hydroxylated monoclinic HfO₂(-111), with 2.3 terminal OH and 2.3 bridging OH per nm²", "note": "0.8 per nm²; Cl bonded to the surface's Hf at 2.68 Å; counted from the monomer, though its vapour can be largely dimers; its class is unchecked against measurements", "r²SCAN+rVV10": -2.45, "rev-vdW-DF2": -2.07, "RPBE-D3": -1.95, "HSE06-D3": -2.59, "ωB97M-V": -2.46}, {"member": "hydroxylated monoclinic HfO₂(001), with 7.6 bridging OH per nm²", "note": "0.9 per nm²; Al bonded to the surface's O at 1.82 Å; counted from the monomer, though its vapour can be largely dimers; its class is unchecked against measurements", "r²SCAN+rVV10": -2.28, "rev-vdW-DF2": -1.92, "RPBE-D3": -1.75, "HSE06-D3": -2.4, "ωB97M-V": -2.32}, {"member": "amorphous HfO₂ with 6.7 OH per nm²", "note": "0.8 per nm²; Al bonded to the surface's O at 1.83 Å, hydrogen-bonded; counted from the monomer, though its vapour can be largely dimers; its class is unchecked against measurements", "r²SCAN+rVV10": -2.18, "rev-vdW-DF2": -1.88, "RPBE-D3": -1.82, "HSE06-D3": -2.29, "ωB97M-V": -2.12}], "agreement": {"margin": 0.05, "all methods": {"on_each_member's_sign": {"agree": 3, "disagree": 0}, "on_each_pair's_order": {"agree": 2, "disagree": 1}}, "rev-vdW-DF2 against r²SCAN+rVV10": {"on_each_member's_sign": {"agree": 3, "disagree": 0}, "on_each_pair's_order": {"agree": 2, "disagree": 0, "too_close_to_tell": 1}, "mean_difference": 0.347, "mean_absolute_difference_as_percent_of_the_mean_size": 15.1, "mean_absolute_difference_in_changes_between_members_as_percent_of_their_mean_size": 29.6}, "RPBE-D3 against r²SCAN+rVV10": {"on_each_member's_sign": {"agree": 3, "disagree": 0}, "on_each_pair's_order": {"agree": 2, "disagree": 1}, "mean_difference": 0.463, "mean_absolute_difference_as_percent_of_the_mean_size": 20.1, "mean_absolute_difference_in_changes_between_members_as_percent_of_their_mean_size": 63.0}, "HSE06-D3 against r²SCAN+rVV10": {"on_each_member's_sign": {"agree": 3, "disagree": 0}, "on_each_pair's_order": {"agree": 3, "disagree": 0}, "mean_difference": -0.123, "mean_absolute_difference_as_percent_of_the_mean_size": 5.4, "mean_absolute_difference_in_changes_between_members_as_percent_of_their_mean_size": 11.1}, "ωB97M-V against r²SCAN+rVV10": {"on_each_member's_sign": {"agree": 3, "disagree": 0}, "on_each_pair's_order": {"agree": 3, "disagree": 0}, "mean_difference": 0.00333, "mean_absolute_difference_as_percent_of_the_mean_size": 1.6, "mean_absolute_difference_in_changes_between_members_as_percent_of_their_mean_size": 37.0}}}]}